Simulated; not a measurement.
{"formula": "Lu5Ru2O12", "space_group": "C2/m", "property": "a calculation that gave no result", "of": {"calculation": "the phonons' Boltzmann equation", "settings": {"functional": "r2SCAN", "temperature": 300, "grain": 100}}, "method": {"name": "the phonons' Boltzmann equation, for the crystal as relaxed in r²SCAN", "program": "dft"}, "notes": ["The remaining notes are on the crystal's structure and ground state.", "r²SCAN can choose the wrong magnetic order, or give one to a crystal that really has none."], "caution": "The crystal's structure or ground state is in some doubt; see the notes after the results.", "structure": {"cell": {"a": 12.175, "b": 5.56, "c": 7.276, "beta": 107.69}, "sites": [["Lu", "2a", 0, 0, 0], ["Lu", "4i", 0.3015, 0, 0.1411], ["Lu", "4i", 0.3128, 0, 0.6732], ["Ru", "4h", 0, 0.2207, 0.5], ["O", "4i", 0.0018, 0, 0.2952], ["O", "4i", 0.4988, 0, 0.3203], ["O", "8j", 0.1524, 0.252, 0.072], ["O", "8j", 0.1669, 0.2515, 0.5865]], "relaxed_in": "r²SCAN", "starting_structure": "a guess, made by putting other elements into another crystal's structure, and relaxing or resizing it with learned potentials"}, "ground_state": {"method": "r²SCAN", "program": "dft", "energy_above_hull_meV_per_atom": 0, "magnetic_order": "antiferromagnetic"}, "notes_on_the_results": {"notes": ["The conductivity isn't settled, since in 2 of the first 2 pairs of displaced supercells the electrons settled with other magnetic moments than the crystal's at rest.", "The remaining notes are on the crystal's structure and ground state.", "Without a U, the gap in r²SCAN of a compound with moments on an open d shell can be several times too narrow.", "The ground state leaves out spin–orbit coupling, which is strong on Ru, and can change or remove the moments, and with them the order and any gap."]}, "run_times": {"this_calculation": ["Drawing of randomly displaced supercells: 3 s on 4 vCPUs (Intel Xeon).", "r²SCAN single point, 2 runs (190 atoms, 12 k-points, spin-polarised): 8.6 to 9.6 min each on 32 vCPUs (AMD EPYC).", "r²SCAN single point, 2 runs (114 atoms, 18 k-points, spin-polarised): 5.2 to 5.8 min each on 16 vCPUs (AMD EPYC).", "Together these used 13 vCPU-hours."]}}